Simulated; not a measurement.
{"series": "Adsorption of BCl3 on metals with adsorbed O", "what_changes": "the metal, with its usual cover of O", "about": "These values are gathered from the members' own records, and the series may have further members that aren't given here. A pair of members is compared in the methods that have both. The methods disagree on it if two put it in opposite orders, each by more than any stated margin, and it's otherwise too close to tell if one is within that margin. Signs are counted likewise. A percentage is null where the mean size is within the margin. Agreement between methods doesn't show that they're right.", "quantities": [{"quantity": "adsorption energy, in eV", "methods_and_checks": ["Plane-wave PAW DFT, with one adsorbate in a periodic slab's cell. A learned potential proposed the poses, r²SCAN+rVV10 relaxed the best, and the other functionals took its lowest structure, which they relaxed again on metals and left as it was elsewhere, so another form may be lower in them. Each value is for the lowest structure found in which the adsorbate stays whole, counted from the clean slab and the free adsorbate, and is negative for binding. A member that reacted in every start, or in effect in its lowest structure, is missing. Reactions weren't searched for and no barrier was calculated, so a member with no remark on a lower product may be only metastable too. Members can also differ in their cell, as each one's coverage shows, and unlike surfaces in their slab's thickness and in how fully they're ended."], "members": [{"member": "Mo(110), with half a layer of O in threefold hollows (2×1)", "note": "0.9 per nm²; no bond to the surface; the search also met a lower product of a reaction, at -2.28 eV in r²SCAN+rVV10; its class is unchecked against measurements", "r²SCAN+rVV10": -0.53, "rev-vdW-DF2": -0.42, "vdW-DF2": -0.42}, {"member": "Ru(0001), with a quarter layer of O in hcp hollows (2×2)", "note": "1.0 per nm²; B bonded to the surface's Ru at 2.17 Å; the search also met a lower product of a reaction, at -2.85 eV in r²SCAN+rVV10; its class is unchecked against measurements", "r²SCAN+rVV10": -1.09, "rev-vdW-DF2": -0.88, "vdW-DF2": -0.08}, {"member": "W(110), with half a layer of O in threefold hollows (2×1)", "note": "0.9 per nm²; B bonded to the surface's O at 1.44 Å; the search also met a lower product of a reaction, at -1.80 eV in r²SCAN+rVV10; its class is unchecked against measurements", "r²SCAN+rVV10": -1.0, "rev-vdW-DF2": -0.84}, {"member": "Ir(111), with a quarter layer of O in fcc hollows (2×2)", "note": "1.0 per nm²; B bonded to the surface's O at 1.33 Å, with 1 B–Cl bond much stretched, with 2 Ir–O bonds of the slab opened; its class is unchecked against measurements; its own record has a doubt", "r²SCAN+rVV10": -2.2, "rev-vdW-DF2": -1.93}, {"member": "Pt(111), with a quarter layer of O in fcc hollows (2×2)", "note": "0.9 per nm²; B bonded to the surface's O at 1.33 Å, with 1 B–Cl bond much stretched, with 2 Pt–O bonds of the slab opened; its class is unchecked against measurements; its own record has a doubt", "r²SCAN+rVV10": -1.88, "rev-vdW-DF2": -1.63}], "agreement": {"margin": 0.05, "all methods": {"on_each_member's_sign": {"agree": 5, "disagree": 0}, "on_each_pair's_order": {"agree": 8, "disagree": 1, "too_close_to_tell": 1}}, "rev-vdW-DF2 against r²SCAN+rVV10": {"on_each_member's_sign": {"agree": 5, "disagree": 0}, "on_each_pair's_order": {"agree": 9, "disagree": 0, "too_close_to_tell": 1}, "mean_difference": 0.2, "mean_absolute_difference_as_percent_of_the_mean_size": 14.9, "mean_absolute_difference_in_changes_between_members_as_percent_of_their_mean_size": 9.7}, "vdW-DF2 against r²SCAN+rVV10": {"on_each_member's_sign": {"agree": 2, "disagree": 0}, "on_each_pair's_order": {"agree": 0, "disagree": 1}, "mean_difference": 0.56, "mean_absolute_difference_as_percent_of_the_mean_size": 69.1, "mean_absolute_difference_in_changes_between_members_as_percent_of_their_mean_size": 160.7}}}]}